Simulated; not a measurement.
{"material": "amorphous Ge₄₀Si₁₇Se₂₈.₈S₁₄.₂", "family": "chalcogenide glasses", "design": {"Ge": 40, "As": 0, "Sb": 0, "Si": 17, "Ga": 0, "chalcogens": {"Se": 67, "S": 33}}, "nominal_atomic_percent": {"Ge": 40, "Si": 17, "Se": 28.81, "S": 14.19}, "method": "One small cell of this glass, which a learned potential quenched from the melt. r²SCAN-D3 in the DFT code relaxed the atoms without spin, in a cell whose volume the potential had set, and HSE06 was run on the result. A gap lies between a cell's highest filled and lowest empty levels at Γ. The gap without tail states leaves about four orbitals per hundred atoms out of each band. The formation energy is from the elements' crystals, with no correction. The quench is many orders of magnitude faster than any real melt's, and the glass has no hydrogen or pores, so a deposited film may be denser or lighter. This composition may crystallise or unmix when it is really melted. In tests r²SCAN-D3 lowered the potential's resting cells by 20 to 75 meV/atom, so the potential's structures are approximate.", "check_against_measurements": "None of these values has been checked against measurements.", "atoms_in_the_cell": {"Ge": 32, "S": 12, "Se": 23, "Si": 14}, "shows_crystalline_order": false, "formation_energy_ev_per_atom": -0.167, "r2scan_gap_ev": 0.434, "r2scan_gap_without_tail_states_ev": 1.444, "hse06_gap_ev": 0.622, "hse06_gap_without_tail_states_ev": 1.812, "relaxation": {"converged": true, "steps": 8, "energy_change_ev": -1.441, "largest_force_left_ev_per_angstrom": 0.057}, "structure_from_the_learned_potential": {"cubic_cell_side_angstrom": 12.939, "positions_angstrom": {"Ge": [[6.478, 6.897, 12.778], [6.951, 10.454, 3.129], [9.561, 4.497, 9.839], [8.094, 3.049, 8.475], [4.985, 11.927, 7.664], [7.663, 10.71, 0.633], [7.549, 10.017, 11.071], [3.488, 4.959, 1.56], [12.576, 6.798, 10.313], [9.355, 10.91, 9.624], [1.518, 6.314, 0.965], [8.821, 6.705, 9.134], [9.523, 3.681, 12.287], [7.874, 4.278, 2.445], [1.802, 6.246, 11.461], [6.057, 10.132, 9.008], [8.4, 7.745, 11.304], [5.055, 7.899, 8.873], [5.07, 4.87, 12.569], [7.219, 12.594, 6.414], [7.206, 12.787, 3.942], [11.531, 3.834, 6.705], [12.489, 8.564, 8.509], [8.044, 10.555, 7.534], [0.979, 3.523, 5.619], [3.572, 7.91, 10.863], [3.362, 4.303, 10.799], [10.371, 7.692, 7.409], [10.85, 7.84, 11.959], [9.771, 0.217, 3.757], [4.921, 5.696, 3.505], [4.359, 10.679, 3.279]], "S": [[11.913, 4.335, 3.092], [7.621, 1.329, 9.928], [0.699, 0.274, 0.38], [2.912, 2.175, 11.611], [12.769, 3.374, 12.723], [1.138, 12.093, 3.636], [10.202, 1.493, 1.843], [0.99, 10.003, 0.763], [10.558, 0.795, 8.062], [10.994, 6.002, 5.827], [10.73, 0.8, 11.529], [1.342, 12.872, 7.573]], "Se": [[10.428, 5.851, 0.518], [9.151, 9.533, 4.051], [1.603, 5.863, 4.993], [11.653, 10.324, 9.979], [9.692, 2.44, 5.008], [7.34, 0.138, 0.189], [4.823, 8.65, 12.786], [5.977, 3.518, 3.762], [3.087, 8.614, 3.559], [6.986, 7.126, 5.844], [4.012, 11.894, 1.243], [2.207, 3.522, 7.74], [4.468, 0.945, 8.926], [12.209, 8.176, 3.251], [3.746, 1.233, 5.192], [7.003, 3.468, 0.136], [6.96, 6.725, 2.257], [11.911, 4.6, 9.299], [3.258, 7.691, 7.296], [2.425, 9.953, 10.249], [6.027, 4.21, 8.05], [10.086, 10.924, 0.839], [2.606, 2.816, 2.251]], "Si": [[1.905, 9.353, 8.085], [12.497, 4.976, 1.151], [1.776, 11.843, 1.595], [2.879, 1.423, 7.362], [1.293, 8.396, 2.147], [6.735, 6.382, 8.023], [2.993, 12.02, 4.746], [1.585, 2.235, 0.321], [8.624, 8.76, 6.104], [8.855, 1.45, 6.877], [2.698, 11.284, 6.95], [9.477, 0.33, 9.862], [12.467, 6.109, 4.181], [9.616, 0.152, 0.343]]}}, "structure_relaxed_by_dft": {"cubic_cell_side_angstrom": 12.939, "positions_angstrom": {"Ge": [[6.417, 6.859, 12.561], [6.89, 10.502, 2.979], [9.56, 4.601, 9.857], [8.167, 3.073, 8.505], [5.052, 11.942, 7.84], [7.661, 10.782, 0.522], [7.603, 9.994, 11.075], [3.502, 5.011, 1.462], [12.425, 6.819, 10.299], [9.421, 10.887, 9.654], [1.481, 6.348, 0.862], [8.825, 6.792, 9.07], [9.46, 3.693, 12.253], [7.871, 4.284, 2.261], [1.699, 6.261, 11.336], [6.09, 10.081, 9.099], [8.523, 7.774, 11.303], [5.008, 7.856, 8.99], [5.019, 4.828, 12.322], [7.197, 12.427, 6.487], [7.393, 12.696, 3.961], [11.422, 3.794, 6.869], [12.503, 8.537, 8.479], [8.068, 10.42, 7.65], [0.941, 3.545, 5.734], [3.47, 7.955, 10.91], [3.154, 4.264, 10.614], [10.389, 7.724, 7.258], [10.967, 7.95, 12.16], [9.723, 0.445, 3.708], [5.047, 5.693, 3.386], [4.382, 10.546, 3.323]], "S": [[11.95, 4.394, 3.187], [7.725, 1.358, 10.014], [0.731, 0.246, 0.434], [2.655, 2.21, 11.483], [12.649, 3.364, 12.817], [1.203, 12.011, 3.723], [10.442, 1.445, 1.824], [0.99, 10.008, 0.817], [10.549, 0.783, 7.973], [10.739, 5.911, 5.786], [10.833, 0.758, 11.507], [1.467, 0.041, 7.701]], "Se": [[10.383, 5.871, 0.492], [8.798, 9.337, 3.935], [1.434, 5.901, 5.256], [11.754, 10.391, 9.88], [9.51, 2.475, 5.041], [7.421, 0.218, 0.247], [4.751, 8.616, 12.804], [6.032, 3.491, 3.614], [3.176, 8.463, 3.506], [6.831, 7.13, 5.896], [4.035, 11.933, 1.384], [2.516, 3.632, 7.678], [4.647, 1.043, 8.958], [12.224, 8.214, 3.303], [3.887, 1.138, 5.225], [6.949, 3.479, 12.881], [6.997, 6.753, 1.977], [11.945, 4.563, 9.351], [3.251, 7.638, 7.365], [2.389, 10.011, 10.231], [6.053, 4.179, 8.202], [10.085, 10.871, 0.806], [2.681, 2.85, 2.174]], "Si": [[1.926, 9.365, 8.068], [12.447, 5.025, 1.195], [1.793, 11.834, 1.671], [3.055, 1.45, 7.404], [1.327, 8.37, 2.151], [6.702, 6.379, 8.084], [3.063, 11.962, 4.807], [1.521, 2.269, 0.324], [8.497, 8.69, 6.097], [8.729, 1.408, 6.927], [2.725, 11.356, 7.025], [9.55, 0.305, 9.838], [12.376, 6.175, 4.329], [9.704, 0.12, 0.315]]}}, "run_times": ["a learned potential's quench at 0.5 K/ps in LAMMPS, 4 melts to a run, 4 runs (398 to 402 atoms): 7,090 to 9,307 s each on 4 vCPUs (AMD EPYC).", "a learned potential's quench of 6 small cells in LAMMPS (80 atoms): 375 s on 4 vCPUs (AMD EPYC).", "r²SCAN-D3 relaxation, 6 runs (79 to 81 atoms): 85 to 212 s each on 16 vCPUs (AMD EPYC, Intel Xeon).", "r²SCAN-D3 single point, 6 runs (79 to 81 atoms): 8 to 17 s each on 16 vCPUs (AMD EPYC, Intel Xeon).", "HSE06 single point, 6 runs (79 to 81 atoms): 27 to 54 s each on 16 vCPUs (AMD EPYC, Intel Xeon)."]}